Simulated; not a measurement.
{"formula": "Co2NiPd6", "space_group": "Fmmm", "property": "magnetocrystalline anisotropy and orbital moments", "method": {"name": "r²SCAN with spin–orbit coupling, in the projected form, by second variation, summed by tetrahedra", "program": "dft", "known_error": "On 20 ferromagnetic metals in our tests, given their measured structures and orders, it had the measured easy direction for 16 and the anisotropy constant within a factor of two for 10, but another order can reverse its sign. r²SCAN has no unique form for spins that can tilt. On 60 random magnets with small cells, in the DFT code but with smearing, older PAW data and coarser k-meshes, the spin–orbit part in its multicollinear form, which we trust less, differed from the projected form's by a median of 21%, and had the other sign for 6. In the projected form, second variation came within 10% of self-consistent runs for 56 of the 58 of those that had both."}, "notes": ["Spin–orbit coupling is added to the collinear state by second variation. In r²SCAN the spin moments within atomic spheres are Co 2.28, Ni 1.06, Pd1 0.30, Pd2 0.30 μB. The magnetic atoms are taken to be those of Co and Ni.", "The anisotropy field is 2K/M, the magnetic hardness is √(K/μ₀M²), and the bound on the energy product is for a coercivity as large as that field.", "The anisotropy is for 0 K, and includes the dipolar energy. We haven't tested the orbital moments against measurements.", "An element's sites are numbered as they come in the structure.", "The remaining notes are on the crystal's structure and ground state.", "r²SCAN can give a metal moments that are too large, or that the real one lacks, and can choose the wrong order."], "values": {"anisotropy_constant_MJ_per_m3": 1.25, "anisotropy_energy_meV_per_magnetic_atom": 0.32, "easy_axis": "b", "hard_axis": "c", "direction_is_clear_of_the_k_point_error": true, "anisotropy_field_T": 4.7, "magnetic_hardness_parameter": 1.88, "bound_on_the_energy_product_kJ_per_m3": 88, "spin_magnetisation_T": 0.67, "orbital_moments_μB": {"spins along b": {"Co": 0.096, "Ni": 0.08, "Pd1": 0.028, "Pd2": 0.03}, "spins along a": {"Co": 0.083, "Ni": 0.075, "Pd1": 0.022, "Pd2": 0.024}}}, "structure": {"cell": {"a": 3.833, "b": 11.21, "c": 11.528}, "sites": [["Co", "8i", 0, 0, 0.3338], ["Ni", "4a", 0, 0, 0], ["Pd", "8h", 0, 0.3423, 0], ["Pd", "16m", 0, 0.1575, 0.1669]], "relaxed_in": "r²SCAN", "starting_structure": "a guess, made by putting other elements into another crystal's structure, and relaxing or resizing it with learned potentials"}, "ground_state": {"method": "r²SCAN", "program": "dft", "energy_above_hull_meV_per_atom": 0, "magnetic_order": "ferromagnetic"}, "notes_on_the_results": {"notes": ["The easiest direction is b. Spins along a cost 0.321 meV per magnetic atom more, and along c, the hardest, 0.350. The barrier between the first two is K = 1.25 MJ/m³, to within about 0.05 from the k-points and how they are summed.", "In meV per magnetic atom, the energy along a less that along b is made of +0.325 from spin–orbit coupling in second variation with smearing, +0.018 from removing the smearing and −0.022 from the dipolar fields between the atoms (without a sample's shape). Half the change in each element's spin–orbit energy is Co +0.039, Ni +0.082, Pd +0.184. That splits what two elements cause together equally between them, and would add up to the first part if second order were exact.", "Orbital moments are means over a site's atoms, projected on orthogonalised (Löwdin) atomic orbitals, in second variation, and positive where parallel to the atom's spin.", "The dipolar part is summed over the spin density of the run without spin–orbit coupling. It leaves out each atom's field on itself, taking an atom to be all the points that lie nearest to it.", "In its projected form, r²SCAN sees the spin density only along the direction that is being tested, so a tilt of the spins away from that direction has no exchange field.", "The finest k-mesh has 10,125 points. The directions' energies are summed on it by tetrahedra, which have no smearing but converge more slowly with the k-mesh. The density, the spin and orbital moments and the elements' shares have a Gaussian smearing of 0.1 eV. The PAW data and the cutoff, of 561 eV, are the defaults of the DFT code."]}, "run_times": {"this_property": ["r²SCAN single point (9 atoms, 375 k-points, spin-polarised): 88 s on 4 vCPUs (Intel Xeon).", "NumPy and SciPy, dipolar sum over the spin density: 9 s on 4 vCPUs (Intel Xeon).", "r²SCAN single point with force-theorem magnetic anisotropy, continued from the converged state, 2 runs (9 atoms, 375 k-points, spin-polarised): 12 min (3,000-point k-mesh for the non-self-consistent bands) and 21 min (10,125-point k-mesh for the non-self-consistent bands) on 4 vCPUs (Intel Xeon).", "Together these used 2.3 vCPU-hours."]}}